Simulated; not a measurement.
{"material": "amorphous Si₉₅Al₅ oxynitride with 23% N", "family": "silicate, aluminate and oxynitride glasses", "design": {"Al": 5, "Mg": 0, "Sr": 0, "La": 0, "Y": 0, "Sc": 0, "Ta": 0, "Ti": 0, "nitrogen": 23}, "nominal_atomic_percent": {"Si": 34.28, "Al": 1.8, "O": 49.22, "N": 14.7}, "method": "One small cell of this glass, which a learned potential quenched from the melt. r²SCAN in the DFT code relaxed the atoms without spin, in a cell whose volume the potential had set, and HSE06 was run on the result. A gap lies between a cell's highest filled and lowest empty levels at Γ, so tail and defect states count. The formation energy is from the elements' crystals and O₂ and N₂ molecules, with no correction. The quench is many orders of magnitude faster than any real melt's, and the glass has no hydrogen or pores, so a deposited film may be denser or lighter. This composition may crystallise, unmix or lose nitrogen when it is really melted.", "check_against_measurements": "None of these values has been checked against measurements.", "atoms_in_the_cell": {"Al": 1, "N": 11, "O": 39, "Si": 27}, "shows_crystalline_order": false, "formation_energy_ev_per_atom": -2.433, "r2scan_gap_ev": 4.67, "hse06_gap_ev": 5.688, "relaxation": {"converged": true, "steps": 7, "energy_change_ev": -0.072, "largest_force_left_ev_per_angstrom": 0.036}, "structure_from_the_learned_potential": {"cubic_cell_side_angstrom": 10.171, "positions_angstrom": {"Al": [[2.365, 9.424, 5.078]], "N": [[3.13, 6.055, 2.722], [5.671, 0.849, 2.311], [9.249, 4.102, 3.071], [9.384, 8.201, 7.504], [6.705, 3.386, 1.891], [1.083, 8.625, 5.991], [2.539, 8.86, 3.371], [8.932, 3.831, 0.345], [5.948, 3.517, 7.135], [2.197, 7.797, 0.776], [7.968, 5.717, 7.612]], "O": [[5.257, 6.11, 7.621], [9.295, 4.318, 5.622], [3.408, 0.445, 5.73], [1.242, 3.278, 1.635], [10.157, 1.448, 9.538], [5.426, 0.897, 7.578], [7.962, 1.932, 3.998], [7.364, 5.942, 1.44], [5.995, 10.103, 5.205], [9.824, 3.613, 8.017], [3.459, 6.817, 4.971], [4.584, 8.623, 6.73], [8.856, 8.01, 2.12], [1.504, 0.307, 1.279], [4.148, 4.311, 4.977], [8.851, 8.204, 4.794], [8.485, 7.363, 9.808], [0.569, 5.736, 1.474], [2.129, 9.857, 9.072], [0.483, 5.916, 7.017], [6.516, 8.542, 0.977], [6.823, 4.323, 4.549], [2.73, 4.95, 0.301], [3.964, 2.955, 1.608], [7.757, 2.092, 8.634], [5.07, 8.199, 3.051], [5.57, 2.188, 4.566], [1.958, 7.386, 8.313], [5.546, 2.103, 9.88], [6.733, 8.153, 8.071], [3.962, 9.593, 1.128], [0.401, 2.319, 4.583], [9.187, 0.424, 5.884], [2.431, 2.259, 9.768], [4.272, 8.049, 9.181], [1.565, 4.676, 4.479], [6.435, 4.619, 9.533], [9.854, 0.04, 3.416], [7.358, 9.763, 3.329]], "Si": [[6.137, 2.15, 8.329], [7.34, 4.478, 0.708], [1.488, 0.929, 9.929], [9.435, 1.206, 4.472], [5.184, 7.711, 7.9], [2.642, 3.373, 0.771], [5.441, 2.27, 1.352], [5.575, 3.589, 5.371], [0.132, 3.933, 4.438], [4.853, 0.016, 6.326], [3.64, 7.542, 3.48], [10.084, 4.244, 1.573], [2.148, 6.156, 1.299], [9.164, 2.706, 9.194], [2.463, 9.24, 1.731], [6.384, 0.86, 3.912], [0.793, 7.485, 7.232], [8.131, 7.358, 8.231], [9.582, 9.002, 6.019], [2.684, 8.324, 9.385], [8.735, 8.982, 3.375], [7.752, 7.479, 1.055], [3.054, 5.322, 4.313], [9.41, 4.897, 7.112], [6.407, 4.994, 7.927], [7.624, 3.545, 3.357], [5.4, 9.345, 1.876]]}}, "structure_relaxed_by_dft": {"cubic_cell_side_angstrom": 10.171, "positions_angstrom": {"Al": [[2.368, 9.406, 5.068]], "N": [[3.124, 6.044, 2.718], [5.641, 0.866, 2.325], [9.25, 4.08, 3.063], [9.39, 8.215, 7.521], [6.705, 3.389, 1.875], [1.062, 8.65, 5.988], [2.539, 8.842, 3.36], [8.936, 3.846, 0.329], [5.967, 3.529, 7.131], [2.197, 7.794, 0.764], [7.98, 5.731, 7.633]], "O": [[5.27, 6.119, 7.623], [9.294, 4.329, 5.62], [3.429, 0.417, 5.716], [1.236, 3.258, 1.596], [0.011, 1.462, 9.533], [5.436, 0.917, 7.571], [7.92, 1.917, 3.986], [7.354, 5.94, 1.433], [6.038, 10.087, 5.224], [9.819, 3.614, 8.005], [3.458, 6.819, 4.963], [4.613, 8.636, 6.745], [8.849, 7.976, 2.159], [1.524, 0.31, 1.271], [4.161, 4.328, 4.981], [8.81, 8.22, 4.825], [8.519, 7.345, 9.829], [0.573, 5.728, 1.505], [2.145, 9.857, 9.065], [0.484, 5.93, 7.009], [6.526, 8.54, 0.975], [6.808, 4.305, 4.534], [2.71, 4.949, 0.275], [3.964, 2.988, 1.597], [7.759, 2.097, 8.645], [5.073, 8.179, 3.047], [5.516, 2.163, 4.608], [1.978, 7.391, 8.284], [5.533, 2.104, 9.877], [6.741, 8.161, 8.135], [3.983, 9.591, 1.14], [0.378, 2.312, 4.575], [9.167, 0.447, 5.892], [2.469, 2.247, 9.755], [4.275, 8.031, 9.193], [1.564, 4.679, 4.478], [6.434, 4.62, 9.524], [9.8, 0.03, 3.432], [7.309, 9.733, 3.292]], "Si": [[6.142, 2.163, 8.332], [7.343, 4.486, 0.691], [1.513, 0.932, 9.923], [9.401, 1.206, 4.473], [5.203, 7.717, 7.918], [2.647, 3.379, 0.741], [5.43, 2.279, 1.354], [5.569, 3.575, 5.369], [0.131, 3.933, 4.441], [4.871, 0.024, 6.327], [3.641, 7.528, 3.466], [10.087, 4.236, 1.559], [2.151, 6.146, 1.289], [9.176, 2.707, 9.185], [2.48, 9.238, 1.724], [6.367, 0.854, 3.922], [0.793, 7.508, 7.229], [8.143, 7.371, 8.258], [9.561, 9.022, 6.037], [2.69, 8.323, 9.373], [8.689, 8.967, 3.397], [7.761, 7.478, 1.065], [3.061, 5.321, 4.313], [9.413, 4.911, 7.117], [6.417, 5.005, 7.922], [7.62, 3.546, 3.34], [5.424, 9.344, 1.894]]}}, "run_times": ["a learned potential's quench at 7 K/ps in LAMMPS, 4 melts to a run, 4 runs (399 to 402 atoms): 4,687 to 5,876 s each on 4 vCPUs (AMD EPYC).", "a learned potential's quench of 6 small cells in LAMMPS (80 atoms): 298 s on 4 vCPUs (AMD EPYC).", "r²SCAN relaxation, 6 runs (78 to 80 atoms): 17 to 50 s each on 16 vCPUs (AMD EPYC, Intel Xeon).", "r²SCAN single point, 6 runs (78 to 80 atoms): 5 to 13 s each on 16 vCPUs (AMD EPYC, Intel Xeon).", "HSE06 single point, 6 runs (78 to 80 atoms): 14 to 25 s each on 16 vCPUs (AMD EPYC, Intel Xeon)."]}